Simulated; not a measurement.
{"material": "Pnma BaCO₃(001) on P6₃/m Ba₄Ta₂O₉(0001)", "family": "junctions of semiconductors and insulators", "design": {"substrate": "Ba4Ta2O9", "film": "BaCO3", "fit": 1}, "method": "One abrupt interface between two stoichiometric slabs in vacuum, at 0 K, with the film strained to the substrate. Indices are on the axes of each space group's standard setting. Each crystal was relaxed beforehand in r²SCAN+rVV10 in VASP. The learned potential PET-MAD ranked its faces and endings, and with D3 chose the arrangement, and but for magnetic metals and some other magnets set the film's thinning and inner displacements and each slab's far face, which DFT holds as they are. r²SCAN+rVV10 in our DFT code (PAW, 480 eV, dipole correction) relaxed up to 6 Å on each side of the interface, and the same atoms of each slab alone, for up to three pairs of endings. The values are those of the pair with the highest work of separation less the cost of its two cuts, which is the potential's less what the bare slabs gain in DFT. Band edges are those of the unstrained bulk crystals in HSE06, plus any spin–orbit shift from r²SCAN in VASP, lined up by the atoms' potentials in each slab's middle, and followed to the interface along any field there.", "check_against_measurements": {"summary": "The valence offsets were compared with published measurements on 103 pairs, whatever face was measured, and the conduction offsets on 40, many of them derived from measured gaps. They were 0.91 and 0.93 eV off (root mean square). Half of the valence offsets were within 0.38 eV, but 19 missed by over 1 eV, and the worst by 3.9 eV. Sorted afterwards, those with a face that is said to be made neutral by a partly filled plane, or with a warning of a field, did no better than predicting no change, and those with a gap of over 6 eV were about 1.2 eV off. The work and the dipole are unchecked. About a fifth of the library was added after this comparison: most of its magnets, ordered alloys and semimetals, every crystal of over 24 atoms, and those with Pr, Nd or a noble gas.", "properties": {"valence offset": {"bar": "missed, with a mean error in a change of 0.92 eV, against a bar of 0.35 and 1.76 for predicting no change", "least_change_taken_as_resolved": "0.95 eV"}, "conduction offset": {"bar": "missed, with a mean error in a change of 0.70 eV, against a bar of 0.35 and 1.42 for predicting no change", "least_change_taken_as_resolved": "0.95 eV"}}}, "warnings": ["Only those faces of Ba₄Ta₂O₉ that have small cells were tried, so it may have one of lower energy.", "Nothing tests how far the two crystals would react in time, or whether this interface could be grown. Other faces, endings or oxygen contents can give very different values."], "caution": "Some of these results are doubtful; see the notes after them.", "substrate": {"formula": "Ba4Ta2O9", "space_group": "P6_3/m", "lattice_lengths_A": [6.069, 6.069, 16.417], "face": "(0001)", "cells_in_the_ending": 2, "outer_planes_before_relaxing": "Ba, O₆ at 1.8 Å, Ba₂ at 2.2 Å, Ta₂ at 2.6 Å", "on_the_relaxed_bare_face": "each element's outermost atom lies at a depth of 0.0 Å for Ba, 1.3 Å for O and 2.3 Å for Ta", "hse06_gap_eV": 5.6, "r2scan_rvv10_gap_without_spin_orbit_coupling_eV": 4.56, "spin_orbit_coupling_included": true, "bare_ionisation_energy_eV": 4.29, "bare_electron_affinity_eV": -1.31}, "film": {"formula": "BaCO3", "space_group": "Pnma", "lattice_lengths_A": [6.271, 5.323, 8.919], "face": "(001)", "cells_in_the_ending": 1, "outer_planes_before_relaxing": "BaO, O₂ at 0.9 Å, C₂ at 1.5 Å, O₂ at 2.1 Å", "on_the_relaxed_bare_face": "each element's outermost atom lies at a depth of 0.0 Å for O, 0.0 Å for Ba and 1.3 Å for C", "note": "The lattice lengths are the unstrained crystal's, and the bare levels the strained film's.", "hse06_gap_eV": 6.26, "r2scan_rvv10_gap_without_spin_orbit_coupling_eV": 4.91, "spin_orbit_coupling_included": true, "bare_ionisation_energy_eV": 5.27, "bare_electron_affinity_eV": -0.99}, "fit": "2 cells of BaCO₃(001) on 2 of Ba₄Ta₂O₉(0001), with [100] along [11-20], in 63.8 Å² and 190 atoms; the film is strained by −1.2% and −3.2% in the plane and +2.1% along its normal", "values": {"valence_offset_eV": -0.93, "conduction_offset_eV": -0.26, "work_of_separation_J_per_m2": 1.21, "shortest_distance_across_A": 2.57, "interface_dipole_eV": 0.06, "alignment": "staggered (type II), with the lower conduction edge in BaCO₃ and the higher valence edge in Ba₄Ta₂O₉"}, "standard_errors": {}, "definitions": {"valence_offset_eV": "The film's valence edge less the substrate's.", "conduction_offset_eV": "The film's conduction edge less the substrate's.", "work_of_separation_J_per_m2": "The energy to part the interface into two relaxed slabs, with the film still strained.", "shortest_distance_across_A": "The shortest distance between an atom of the substrate and one of the film.", "interface_dipole_eV": "How far joining raises the film's levels against the substrate's, from where a common vacuum level puts them."}, "search": ["the learned potential PET-MAD, with D3's dispersion, relaxed 32 placings, and has a work of separation of 1.28 J/m² for this one", "Ba₄Ta₂O₉(0001) is made neutral by a partly filled outer plane, and ends, before relaxing and in 2 cells of its face, in Ba, O₆ at 1.8 Å, Ba₂ at 2.2 Å, Ta₂ at 2.6 Å", "BaCO₃ ends, before relaxing and in one cell of its face, in BaO, O₂ at 0.9 Å, C₂ at 1.5 Å, O₂ at 2.1 Å"], "other_endings": [], "bonding": "shortest distance across 2.57 Å (Ba–O, the film's atom first); contacts within 1.17 times their covalent radii and 0.7 Å of both atoms' shortest: Ba–O 7.8 per nm² at 2.57–3.20 Å, O–Ba 14.1 per nm² at 2.71–3.21 Å, C–Ba 3.1 per nm² at 3.08–3.11 Å, Ba–Ta 1.6 per nm² at 3.37 Å", "structure": {"cell_A": [[6.069, 0.0, 0.0], [0.0, 10.513, 0.0], [0.0, 0.0, 60.48]], "symbols": "Ba O O O O O O Ba Ba Ta Ta Ba O O O Ba O O O Ta Ta Ba Ba O O O O O O Ba Ba O O O O O O Ba Ba Ta Ta Ba O O O Ba O O O Ta Ta Ba Ba O O O O O O Ba Ba O O O O O O Ba Ba Ta Ta Ba O O O Ba O O O Ta Ta Ba Ba O O O O O O Ba Ba O O O C C O O O Ba Ba O O O C C O O O Ba Ba O O O C C O O O Ba Ba O O O C C O O O Ba Ba O O O C C O O O Ba Ba O O O C C O O O Ba Ba O O O C C O O O Ba Ba O O O C C O O O Ba Ba O O O C C O O O Ba Ba O O O C C O O O Ba", "substrate_atoms": 90, "positions_from_the_learned_potential_A": [[0.04, 10.47, 7.23], [4.8, 9.13, 8.7], [2.01, 10.03, 8.54], [2.61, 7.18, 8.74], [1.55, 4.03, 8.76], [4.76, 4.54, 8.79], [5.71, 1.76, 8.71], [3.03, 1.91, 9.18], [0.04, 6.81, 9.06], [3.09, 8.76, 9.55], [6.05, 3.47, 9.57], [6.07, 0.0, 11.14], [1.6, 8.31, 11.01], [3.35, 10.29, 11.05], [4.21, 7.77, 11.04], [3.04, 5.26, 10.88], [4.61, 2.93, 11.09], [0.26, 5.0, 11.05], [1.18, 2.47, 11.08], [3.03, 8.76, 12.54], [-0.0, 3.5, 12.54], [3.03, 1.75, 12.99], [-0.0, 7.01, 12.99], [2.62, 7.12, 13.38], [4.66, 9.22, 13.38], [1.82, 9.94, 13.38], [5.65, 1.86, 13.38], [1.63, 3.97, 13.38], [4.85, 4.69, 13.38], [0.0, 0.0, 15.16], [3.03, 5.26, 15.16], [3.45, 3.39, 16.93], [1.4, 1.29, 16.93], [4.25, 0.57, 16.93], [0.42, 8.65, 16.93], [4.44, 6.55, 16.93], [1.21, 5.83, 16.93], [3.03, 8.76, 17.33], [-0.0, 3.5, 17.33], [3.03, 1.75, 17.77], [-0.0, 7.01, 17.77], [0.0, 0.0, 19.26], [4.49, 2.26, 19.26], [2.74, 0.23, 19.26], [1.87, 2.76, 19.26], [3.03, 5.26, 19.26], [1.46, 7.52, 19.26], [5.78, 5.49, 19.26], [4.9, 8.02, 19.26], [3.03, 1.75, 20.75], [-0.0, 7.01, 20.75], [3.03, 8.76, 21.19], [-0.0, 3.5, 21.19], [1.4, 1.29, 21.59], [4.25, 0.57, 21.59], [3.45, 3.39, 21.59], [4.44, 6.55, 21.59], [1.21, 5.83, 21.59], [0.42, 8.65, 21.59], [0.0, 0.0, 23.37], [3.03, 5.26, 23.37], [4.66, 9.22, 25.14], [1.82, 9.94, 25.14], [2.62, 7.12, 25.14], [1.63, 3.97, 25.14], [4.85, 4.69, 25.14], [5.65, 1.86, 25.14], [3.03, 1.75, 25.54], [-0.0, 7.01, 25.54], [3.03, 8.75, 25.98], [6.06, 3.5, 25.98], [6.04, 10.5, 27.6], [1.54, 8.24, 27.42], [3.28, 10.22, 27.53], [4.22, 7.74, 27.42], [3.04, 5.19, 27.44], [4.64, 2.99, 27.46], [0.3, 5.0, 27.49], [1.16, 2.49, 27.49], [3.0, 8.73, 28.93], [6.06, 3.36, 28.93], [2.98, 1.51, 30.18], [0.0, 6.95, 29.28], [2.67, 6.95, 29.53], [4.58, 9.17, 29.86], [1.68, 9.68, 29.9], [5.62, 1.79, 29.83], [1.55, 3.85, 30.01], [4.9, 4.58, 29.9], [3.07, 5.52, 31.42], [2.98, 4.14, 53.23], [3.86, 1.51, 53.25], [1.01, 0.39, 52.45], [1.03, 2.63, 52.46], [3.99, 1.51, 51.98], [1.0, 1.51, 51.84], [4.02, 0.4, 51.32], [4.03, 2.63, 51.33], [0.94, 1.51, 50.54], [0.01, 4.14, 50.34], [3.09, 1.52, 48.87], [2.16, 4.17, 48.68], [5.34, 5.27, 47.93], [4.98, 3.07, 47.92], [2.12, 4.17, 47.39], [5.16, 4.17, 47.27], [2.31, 5.27, 46.73], [1.95, 3.07, 46.74], [5.19, 4.17, 45.98], [0.06, 1.53, 45.8], [3.06, 4.17, 44.31], [4.01, 1.53, 44.13], [0.82, 0.43, 43.39], [1.18, 2.63, 43.37], [4.04, 1.53, 42.84], [1.01, 1.53, 42.72], [3.85, 0.43, 42.17], [4.22, 2.62, 42.19], [0.98, 1.53, 41.43], [0.03, 4.17, 41.25], [3.1, 1.53, 39.76], [2.16, 4.17, 39.58], [5.34, 5.27, 38.83], [4.98, 3.07, 38.82], [2.12, 4.17, 38.29], [5.16, 4.17, 38.17], [2.31, 5.27, 37.63], [1.95, 3.07, 37.64], [5.22, 4.17, 36.88], [0.01, 1.5, 36.73], [3.05, 4.09, 35.32], [4.02, 1.58, 34.74], [0.92, 0.3, 34.38], [1.04, 2.53, 34.4], [3.9, 1.59, 33.45], [1.03, 1.41, 33.75], [3.9, 0.49, 32.8], [3.77, 2.73, 32.83], [1.07, 1.43, 32.47], [0.05, 3.85, 32.28], [2.98, 9.4, 53.23], [3.86, 6.77, 53.25], [1.01, 5.64, 52.45], [1.03, 7.89, 52.46], [3.99, 6.77, 51.98], [1.0, 6.77, 51.84], [4.02, 5.66, 51.32], [4.03, 7.88, 51.33], [0.94, 6.77, 50.54], [0.01, 9.4, 50.34], [3.09, 6.77, 48.87], [2.16, 9.43, 48.68], [5.34, 0.01, 47.93], [4.98, 8.33, 47.92], [2.12, 9.43, 47.39], [5.16, 9.43, 47.27], [2.31, 0.01, 46.73], [1.95, 8.33, 46.74], [5.19, 9.43, 45.98], [0.06, 6.78, 45.8], [3.06, 9.43, 44.31], [4.01, 6.78, 44.13], [0.82, 5.69, 43.39], [1.18, 7.88, 43.37], [4.04, 6.78, 42.84], [1.01, 6.78, 42.72], [3.85, 5.69, 42.17], [4.22, 7.88, 42.19], [0.98, 6.78, 41.43], [0.03, 9.43, 41.25], [3.1, 6.78, 39.76], [2.16, 9.43, 39.58], [5.34, 0.01, 38.83], [4.98, 8.33, 38.82], [2.12, 9.43, 38.29], [5.16, 9.43, 38.17], [2.31, 0.01, 37.63], [1.95, 8.33, 37.64], [5.18, 9.43, 36.88], [0.11, 6.78, 36.7], [3.04, 9.42, 35.16], [3.93, 6.91, 35.27], [1.46, 5.66, 33.83], [0.86, 7.8, 34.08], [4.17, 6.74, 34.01], [1.01, 6.77, 33.34], [4.58, 5.57, 33.64], [3.96, 7.66, 33.16], [0.72, 6.81, 32.07], [6.01, 9.53, 31.99]], "relaxed_positions_A": [[0.04, 10.47, 7.23], [4.8, 9.13, 8.7], [2.01, 10.03, 8.54], [2.61, 7.18, 8.74], [1.55, 4.03, 8.76], [4.76, 4.54, 8.79], [5.71, 1.76, 8.71], [3.03, 1.91, 9.18], [0.04, 6.81, 9.06], [3.09, 8.76, 9.55], [6.05, 3.47, 9.57], [6.07, 0.0, 11.14], [1.6, 8.31, 11.01], [3.35, 10.29, 11.05], [4.21, 7.77, 11.04], [3.04, 5.26, 10.88], [4.61, 2.93, 11.09], [0.26, 5.0, 11.05], [1.18, 2.47, 11.08], [3.03, 8.76, 12.54], [0.0, 3.5, 12.54], [3.03, 1.75, 12.99], [0.0, 7.01, 12.99], [2.62, 7.12, 13.38], [4.66, 9.22, 13.38], [1.82, 9.94, 13.38], [5.65, 1.86, 13.38], [1.63, 3.97, 13.38], [4.85, 4.69, 13.38], [0.0, 0.0, 15.16], [3.03, 5.26, 15.16], [3.45, 3.39, 16.93], [1.4, 1.29, 16.93], [4.25, 0.57, 16.93], [0.42, 8.65, 16.93], [4.44, 6.55, 16.93], [1.21, 5.83, 16.93], [3.03, 8.76, 17.33], [0.0, 3.5, 17.33], [3.03, 1.75, 17.77], [0.0, 7.01, 17.77], [0.0, 0.0, 19.26], [4.49, 2.26, 19.26], [2.74, 0.23, 19.26], [1.87, 2.76, 19.26], [3.03, 5.26, 19.26], [1.46, 7.52, 19.26], [5.78, 5.49, 19.26], [4.9, 8.02, 19.26], [3.03, 1.75, 20.75], [0.0, 7.01, 20.75], [3.03, 8.76, 21.19], [0.0, 3.5, 21.19], [1.4, 1.29, 21.59], [4.25, 0.57, 21.59], [3.45, 3.39, 21.59], [4.44, 6.55, 21.59], [1.21, 5.83, 21.59], [0.42, 8.65, 21.59], [0.0, 0.0, 23.37], [3.03, 5.26, 23.37], [4.66, 9.22, 25.14], [1.82, 9.94, 25.14], [2.62, 7.12, 25.14], [1.63, 3.97, 25.14], [4.85, 4.69, 25.14], [5.65, 1.86, 25.14], [3.03, 1.75, 25.54], [0.0, 7.01, 25.54], [3.03, 8.75, 25.97], [6.06, 3.5, 25.97], [6.04, 10.49, 27.57], [1.54, 8.24, 27.42], [3.28, 10.23, 27.53], [4.22, 7.74, 27.42], [3.04, 5.2, 27.42], [4.63, 2.99, 27.47], [0.3, 4.99, 27.48], [1.17, 2.48, 27.5], [3.0, 8.73, 28.92], [6.06, 3.36, 28.92], [2.98, 1.54, 30.08], [0.01, 6.95, 29.27], [2.66, 6.96, 29.53], [4.59, 9.17, 29.84], [1.7, 9.7, 29.89], [5.64, 1.79, 29.85], [1.54, 3.86, 30.0], [4.9, 4.57, 29.9], [3.07, 5.52, 31.4], [2.97, 4.14, 53.21], [3.85, 1.51, 53.24], [1.01, 0.38, 52.44], [1.02, 2.62, 52.45], [3.99, 1.51, 51.97], [0.99, 1.5, 51.82], [4.02, 0.4, 51.3], [4.03, 2.62, 51.31], [0.93, 1.51, 50.52], [0.0, 4.13, 50.33], [3.08, 1.51, 48.86], [2.15, 4.16, 48.66], [5.34, 5.26, 47.92], [4.97, 3.07, 47.9], [2.12, 4.16, 47.37], [5.15, 4.17, 47.26], [2.31, 5.26, 46.71], [1.94, 3.07, 46.73], [5.18, 4.17, 45.96], [0.06, 1.52, 45.78], [3.06, 4.17, 44.29], [4.0, 1.52, 44.11], [0.81, 0.43, 43.37], [1.18, 2.62, 43.35], [4.04, 1.52, 42.82], [1.0, 1.52, 42.71], [3.84, 0.43, 42.16], [4.22, 2.62, 42.18], [0.97, 1.52, 41.41], [0.02, 4.17, 41.23], [3.09, 1.52, 39.74], [2.15, 4.16, 39.56], [5.34, 5.26, 38.82], [4.97, 3.07, 38.8], [2.12, 4.16, 38.27], [5.15, 4.17, 38.16], [2.31, 5.26, 37.61], [1.94, 3.07, 37.62], [5.2, 4.16, 36.87], [-0.0, 1.5, 36.69], [3.05, 4.09, 35.27], [4.02, 1.58, 34.74], [0.9, 0.31, 34.37], [1.03, 2.54, 34.4], [3.91, 1.59, 33.45], [1.03, 1.42, 33.74], [3.9, 0.49, 32.8], [3.78, 2.73, 32.83], [1.1, 1.44, 32.46], [0.05, 3.85, 32.25], [2.97, 9.39, 53.21], [3.85, 6.76, 53.24], [1.01, 5.64, 52.44], [1.02, 7.88, 52.45], [3.99, 6.76, 51.97], [0.99, 6.76, 51.82], [4.02, 5.65, 51.3], [4.03, 7.88, 51.31], [0.93, 6.77, 50.52], [0.0, 9.39, 50.33], [3.08, 6.77, 48.86], [2.15, 9.42, 48.66], [5.34, 0.0, 47.92], [4.97, 8.32, 47.9], [2.12, 9.42, 47.37], [5.15, 9.42, 47.26], [2.31, 0.0, 46.71], [1.94, 8.32, 46.73], [5.18, 9.42, 45.96], [0.06, 6.78, 45.78], [3.06, 9.42, 44.29], [4.0, 6.78, 44.11], [0.81, 5.68, 43.37], [1.18, 7.88, 43.35], [4.04, 6.78, 42.82], [1.0, 6.78, 42.71], [3.84, 5.69, 42.16], [4.22, 7.88, 42.18], [0.97, 6.78, 41.41], [0.02, 9.42, 41.23], [3.09, 6.78, 39.74], [2.15, 9.42, 39.56], [5.34, 0.0, 38.82], [4.97, 8.32, 38.8], [2.12, 9.42, 38.27], [5.15, 9.42, 38.16], [2.31, 0.0, 37.61], [1.94, 8.32, 37.62], [5.17, 9.42, 36.87], [0.11, 6.77, 36.63], [3.04, 9.43, 35.1], [3.9, 6.91, 35.27], [1.44, 5.67, 33.84], [0.84, 7.81, 34.08], [4.15, 6.74, 34.01], [1.0, 6.78, 33.34], [4.59, 5.58, 33.64], [3.94, 7.66, 33.15], [0.72, 6.81, 32.07], [6.03, 9.57, 31.93]], "largest_force_eV_per_A": 0.069}, "notes_on_the_results": {"warnings": ["Ba₄Ta₂O₉'s bare levels, and so the dipole, are those of its partly filled plane, and may be far from a real surface's. So may the line-up, where the crystals hardly bond."]}, "run_times": ["structure search with the learned potential PET-MAD and D3 (190 atoms): 803 s on 16 vCPUs (AMD EPYC).", "r²SCAN+rVV10 potentials and edges of a bulk crystal in our DFT code, 2 runs (20 to 30 atoms): 6 to 9 s each on 16 vCPUs (AMD EPYC).", "HSE06 band edges of a bulk crystal in our DFT code (30 atoms): 21 s on 60 vCPUs (AMD EPYC).", "HSE06 band edges of a bulk crystal in our DFT code (20 atoms): 8 s on 16 vCPUs (AMD EPYC).", "r²SCAN+rVV10 relaxation of a slab in our DFT code, 3 runs (90 to 190 atoms): 88 to 1,108 s each on 16 vCPUs (AMD EPYC).", "r²SCAN+rVV10 single point of a slab in our DFT code, 3 runs (90 to 190 atoms): 41 to 426 s each on 16 vCPUs (AMD EPYC, Intel Xeon)."]}